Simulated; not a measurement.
{"property": "nucleation of a metal on a surface: a small cluster, flat against heaped", "metal": "Sb", "atoms": 4, "substrate": "bare β-Si₃N₄(0001)", "series": ["Sb clusters on bare β-Si₃N₄(0001), by the number of atoms", "Clusters of 4 atoms on bare β-Si₃N₄(0001), by the metal", "Clusters of 4 Sb atoms, by the substrate"], "slab": "The slab was cut from the bulk crystal, with five atomic planes. Its lowest layers are held at the bulk's places, and their cut bonds are capped with H. Its top was annealed with the learned potential PET-MAD-S 1.6, and r²SCAN+rVV10 then chose among several forms. Its cell has 123 atoms. This is the cleaved face, whose threefold Si and twofold N atoms have states in the gap. The crystal's own narrow channels run straight through the slab, to its held back. So a structure in which the slab's atoms have moved far can count some of that gain as binding.", "method": "Plane-wave PAW DFT, with a dipole correction, a 2×2 k-mesh and 0.03 eV of Gaussian smearing, from which the energies are extrapolated to none. r²SCAN+rVV10 (cutoff 510 eV) chose the structures. PBEsol (510 eV) and rev-vdW-DF2 (510 eV) relaxed those again wherever they give a value, with no wider search. All are on r²SCAN+rVV10's lattice. HSE06+D3(BJ) (510 eV) gives single points on r²SCAN+rVV10's structures. In the DFT code each final energy had a search for lower electronic states with collinear spins, which doesn't try every magnetic order. There is no spin–orbit, zero-point or thermal term, and no vibrations were calculated. The free atom is in each method's lowest state, which needn't be the real atom's.", "search": "The learned potentials PET-MAD-S v1.6.0 and PET-OMat-S v1.0.0 (with D3) and a third one relaxed 450 random, grown and altered starts, and any that split or came within 4.3 Å of its periodic image was dropped. r²SCAN+rVV10 at 450 eV on a 1×1 k-mesh shifted off Γ began to relax 12 of their low structures, and went on with 6, of which 5 had the full settings. A potential also chose some of the relaxations' steps, but every structure here ends on DFT's own forces (at most 0.06 eV/Å, or 0.08 in the other relaxed methods).", "definitions": "A cluster is heaped if an atom sits on top of others, or stands over 1.2 Å above one and clearly further from the slab, so an upright one counts. Any other is called flat, and can be tilted, puckered or even three-dimensional. Either may be a saddle. One under which a bond of the slab has parted counts apart, as reacted. Reactions, alloying and defects weren't searched for. But for their difference, the energies are of the lower of flat and heaped, and a positive binding is a gain.", "known_errors": "This method missed our own marks against measurements. In r²SCAN+rVV10, dimers' binding on metals had a median error of 47% (0.09 eV; always guessing the measured median gives 34%), too strong in 6 of 14, with the right sign in 10 of 11 changes over 0.1 eV. Lone atoms' binding, nearly all on metals, had a median error of 26% (0.53 eV; always guessing the measured median gives 15%), too strong in 21 of 26, with the right sign in 48 of 62 changes over 0.1 eV. Whether the flat cluster of six is the lower gave the observed wetting in 50 of 59 pairs, and wrongly said 'wets' in 9 and 'does not wet' in 0, while guessing that metals alone are wetted gets 50. No nitride, silica or passivated face was among these. A search of twice the effort from another seed, on 25 random pairs of this sort, ended over 0.1 eV lower for 8 of 129 structures and as much higher for 1 (by at most 1.2 eV, or 11% of that one's binding against free atoms). It found 6 forms that the first hadn't, and missed 3. With a denser mesh (and a metal one layer thicker) or a wider sheet, the binding per atom of 12 clusters of four against free atoms moved by at most 0.09 eV (2%). Heaped less flat moved by at most 0.11 eV (10% of its mean size), but for one case whose new search missed the lowest heap, by 2.0 eV.", "note": "Its flat form's atoms differ in height by 1.0 Å, so that form isn't a level layer.", "energies_eV": {"heaped less flat, for the whole cluster (positive if flat is lower)": {"r²SCAN+rVV10": -1.82, "PBEsol": -1.75, "rev-vdW-DF2": -1.75, "HSE06+D3(BJ)": -1.86}, "binding per atom, against lone adatoms": {"r²SCAN+rVV10": 0.9, "PBEsol": 0.89, "rev-vdW-DF2": 0.92, "HSE06+D3(BJ)": 0.99}, "binding per atom, against free atoms": {"r²SCAN+rVV10": 3.97, "PBEsol": 4.2, "rev-vdW-DF2": 4.05, "HSE06+D3(BJ)": 4.23}, "binding against two clusters, of 2 and 2 atoms": {"r²SCAN+rVV10": 0.84, "PBEsol": 0.8, "rev-vdW-DF2": 0.73, "HSE06+D3(BJ)": 0.92}}, "agreement_on_the_sign": {"heaped less flat, for the whole cluster (positive if flat is lower)": "all 4 methods agree", "binding per atom, against lone adatoms": "all 4 methods agree"}, "structures_in_r²SCAN+rVV10": {"surface_cell_ang": [[13.16, 0.0], [-6.58, 11.4]], "flat": {"shape": "planar", "raised_atoms": 0, "distances_between_neighbours_ang": [2.75, 2.92, 3.0], "each_atom's_nearest_in_the_slab_ang": ["Si 2.57", "N 2.13", "N 2.15", "N 2.10"], "heights_over_the_clean_slab's_highest_atom_but_H_ang": [2.35, 1.86, 1.44, 1.38], "largest_move_of_a_slab_atom_but_H_ang": 0.45, "bader_charge_e": 1.53, "atoms'_Hirshfeld_moments_muB": [0.0, 0.0, 0.0, 0.0], "moment_of_the_cell_muB": 0.0, "highest_filled_and_lowest_empty_level_on_the_mesh_from_the_vacuum_eV": [-5.1, -3.35], "binding_within_the_cluster_lifted_off_and_frozen_eV": 5.54, "binding_of_that_frozen_cluster_to_the_slab_eV": 8.51, "distance_to_its_periodic_image_ang": 8.8, "atoms_from_its_middle_ang": ["Sb -1.82 0.12 0.59", "Sb 0.12 2.01 0.11", "Sb 2.58 0.35 -0.32", "Sb -0.88 -2.47 -0.38"], "nearest_slab_atoms_ang": ["N -1.77 -1.63 -2.08", "N 0.19 2.22 -2.02", "N 2.27 -1.00 -1.96", "Si 1.89 2.06 -2.07", "Si -2.38 -0.05 -1.91", "Si 1.30 -2.41 -1.92", "Si -1.26 -2.40 -3.50", "Si 2.93 -0.32 -3.43", "N 2.33 1.30 -3.54", "N 0.47 -2.55 -3.46", "N -4.17 -0.18 -1.81", "N 0.01 -5.32 -1.99"]}, "heaped": {"shape": "three-dimensional", "raised_atoms": 1, "distances_between_neighbours_ang": [2.86, 2.86, 2.86], "each_atom's_nearest_in_the_slab_ang": ["N 2.12", "N 2.12", "N 2.12", "N 3.85"], "heights_over_the_clean_slab's_highest_atom_but_H_ang": [1.41, 1.41, 1.41, 2.84], "largest_move_of_a_slab_atom_but_H_ang": 0.39, "bader_charge_e": 1.63, "atoms'_Hirshfeld_moments_muB": [0.0, 0.0, 0.0, 0.0], "moment_of_the_cell_muB": 0.0, "highest_filled_and_lowest_empty_level_on_the_mesh_from_the_vacuum_eV": [-5.64, -2.8], "binding_within_the_cluster_lifted_off_and_frozen_eV": 5.02, "binding_of_that_frozen_cluster_to_the_slab_eV": 10.85, "distance_to_its_periodic_image_ang": 9.3, "atoms_from_its_middle_ang": ["Sb 2.46 0.32 -0.36", "Sb -0.95 -2.29 -0.36", "Sb -1.51 1.97 -0.36", "Sb 0.00 0.00 1.07"], "nearest_slab_atoms_ang": ["N -1.89 -1.34 -2.01", "N 2.11 -0.96 -2.01", "N -0.22 2.31 -2.01", "Si 1.09 -2.34 -1.97", "Si -2.57 0.22 -1.97", "Si 1.48 2.12 -1.97", "Si -1.50 -2.22 -3.45", "Si 2.67 -0.19 -3.45", "Si -1.17 2.41 -3.45", "N 0.23 -2.42 -3.48", "N 1.98 1.41 -3.48", "N -2.21 1.01 -3.48"]}}, "states_in_HSE06+D3(BJ)": {"flat": {"moment_of_the_cell_muB": 0.0, "highest_filled_and_lowest_empty_level_on_the_mesh_from_the_vacuum_eV": [-5.32, -3.07]}, "heaped": {"moment_of_the_cell_muB": 0.0, "highest_filled_and_lowest_empty_level_on_the_mesh_from_the_vacuum_eV": [-6.03, -2.48]}, "clean slab": {"band_edges_from_the_vacuum_on_a_3x3_mesh_through_Gamma_eV": [-6.75, -3.02]}, "D3's_part_of_heaped_less_flat_which_can_jump_with_coordination_eV": -0.01}, "lone_adatom": {"binding_against_the_free_atom_eV": {"r²SCAN+rVV10": 3.07, "PBEsol": 3.31, "rev-vdW-DF2": 3.13, "HSE06+D3(BJ)": 3.24}, "in_r²SCAN+rVV10": {"each_atom's_nearest_in_the_slab_ang": ["N 2.10, N 2.37"], "heights_over_the_clean_slab's_highest_atom_but_H_ang": [1.03], "largest_move_of_a_slab_atom_but_H_ang": 0.41, "bader_charge_e": 0.9, "atoms'_Hirshfeld_moments_muB": [0.0], "moment_of_the_cell_muB": 1.0, "highest_filled_and_lowest_empty_level_on_the_mesh_from_the_vacuum_eV": [-5.34, -3.35]}}, "free_atom's_unpaired_electrons": {"r²SCAN+rVV10": 3.0, "PBEsol": 3.0, "rev-vdW-DF2": 3.0, "HSE06+D3(BJ)": 3.0}, "clean_slab_in_r²SCAN+rVV10": {"band_edges_from_the_vacuum_on_a_3x3_mesh_through_Gamma_eV": [-6.19, -3.34]}, "other_runs": "Those of the lone adatom, the clean slab and the other references are in this pair's record of two atoms, and each smaller cluster's in its own.", "notes_on_the_results": {"doubts": ["With 3 Sb, a flat structure that was about 1.8 eV lower on the rough settings didn't keep that form as it was relaxed further. So the flat one that is left lies high, and the energies that would rest on it are left out."]}, "run_times": ["relaxations with a learned potential, and not DFT, 5 runs (127 atoms): 2 to 20 s each on one shared H100.", "search for a cluster's structures on the learned potential PET-MAD-S v1.6.0 (127 atoms): 980 s on 8 vCPUs (AMD EPYC).", "search for a cluster's structures on the learned potential PET-OMat-S v1.0.0 (127 atoms): 515 s on 8 vCPUs (AMD EPYC).", "r²SCAN+rVV10 points of a first look at a cluster, in the DFT code, 5 runs (127 atoms): 11 to 15 s each on one H100.", "r²SCAN+rVV10 points of a first look at a cluster (first steps chosen on PET-MAD-S v1.6.0, corrected to them), in the DFT code, 4 runs (127 atoms): 19 to 30 s each on one H100.", "r²SCAN+rVV10 points of a first look at a cluster (first steps chosen on PET-OMat-S v1.0.0, corrected to them), in the DFT code, 3 runs (127 atoms): 18 to 27 s each on one H100.", "r²SCAN+rVV10 points that relax a cluster (first steps chosen on PET-OMat-S v1.0.0, corrected to them), in the DFT code (127 atoms): 19 s on one H100.", "r²SCAN+rVV10 points that relax a cluster, in the DFT code, 5 runs (127 atoms): 8 to 17 s each on one H100.", "r²SCAN+rVV10 points that relax a cluster, with the search for lower states, in the DFT code, 5 runs (127 atoms): 19 to 45 s each on one H100.", "PBEsol points that relax a cluster, with the search for lower states, in the DFT code, 2 runs (127 atoms): 15 to 16 s each on one H100.", "rev-vdW-DF2 points that relax a cluster, with the search for lower states, in the DFT code, 2 runs (127 atoms): 17 to 18 s each on one H100.", "HSE06+D3(BJ) single point of a cluster on its slab, with the search for lower states, in the DFT code, 2 runs (127 atoms): 47 to 55 s each on one H100.", "r²SCAN+rVV10 single points of a cluster lifted off its slab, with the search for lower states, in the DFT code, 2 runs (4 atoms): 11 to 14 s each on one H100."]}